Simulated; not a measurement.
{"formula": "Y2GeWO8", "space_group": "I-4", "property": "lattice thermal conductivity", "of": {"temperature_K": 300}, "method": {"name": "harmonic phonons by finite displacements in r²SCAN", "program": "Our DFT code for the forces and phonopy 4.13 for the interpolation, with our own scripts for the force constants and sums", "known_error": "In our tests of r²SCAN, 11 of 136 crystals with a measured structure had an imaginary mode, and in 7 crystals whose lowest mode was at 20i to 73i cm⁻¹, VASP's lay within 9 cm⁻¹ of it."}, "notes": ["Wavevectors q are in the reciprocal axes of the conventional cell.", "The values leave out spin–orbit coupling.", "The remaining notes are on the crystal's structure and ground state.", "In a wide-gap oxide of Ti, V, Nb, Ta, Mo or W, the gap in r²SCAN is typically 0 to 15% below the measured edge of absorption, by our tests."], "caution": "Some of these results are doubtful; see the notes after them.", "structure": {"cell": {"a": 5.099, "c": 11.02}, "sites": [["Y", "2a", 0, 0, 0], ["Y", "2c", 0, 0.5, 0.25], ["Ge", "2b", 0, 0, 0.5], ["W", "2d", 0, 0.5, 0.75], ["O", "8g", 0.1576, 0.2408, 0.8326], ["O", "8g", 0.17, 0.7608, 0.4126]], "relaxed_in": "r²SCAN", "starting_structure": "a guess, made by putting other elements into another crystal's structure, and relaxing or resizing it with learned potentials"}, "values": {"conductivity_W_per_m_K": null}, "ground_state": {"method": "r²SCAN", "program": "our DFT code", "energy_above_hull_meV_per_atom": 0, "magnetic_order": "none"}, "notes_on_the_results": {"notes": ["No conductivity was calculated, since the Boltzmann equation needs every phonon to be real.", "There are imaginary modes at 2 of the 4 wavevectors that were calculated. The lowest calculated mode is 64i cm⁻¹ at q = (1/2, 0, 1/2). It has 55% of its kinetic energy on W and 32% on O. O moves furthest. So the crystal would distort at 0 K, unless zero-point motion prevents it. Heat can make such a structure stable, which harmonic phonons can't show."]}, "run_times": {"this_property": ["Our DFT code, r²SCAN single point, 21 runs (12 atoms, 128 k-points): 12 to 20 s each on 4 vCPUs (AMD EPYC), summing to 6.2 min.", "Our DFT code, r²SCAN single point, 64 runs (24 atoms, 64 k-points): 9 to 16 s each on 16 vCPUs (AMD EPYC), summing to 13 min.", "Our DFT code, r²SCAN DFPT permittivity and Born charges with their ground state (12 atoms, 75 k-points, further k-points of its own for the field's response): 10 s on 16 vCPUs (AMD EPYC).", "phonopy, phonon spectrum and thermal properties from given force constants (12 atoms): 7 s on 4 vCPUs (AMD EPYC).", "phonopy, phonon density of states from given force constants (12 atoms): 3 s on 4 vCPUs (AMD EPYC).", "Together these used 3.9 vCPU-hours."]}}